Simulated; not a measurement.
{"material": "P4/mmm TiAl(110) on F-43m AlP(110)", "family": "metals on semiconductors and insulators", "design": {"substrate": "AlP", "film": "TiAl", "fit": 1}, "method": "One abrupt interface between two stoichiometric slabs in vacuum, at 0 K, with the film strained to the substrate. Each crystal was relaxed beforehand in r²SCAN+rVV10 in VASP. The learned potential PET-MAD ranked its faces and endings, and with D3 chose the arrangement, and but for a ferromagnet set the film's thinning and inner displacements and each slab's far face, which DFT holds as they are. r²SCAN+rVV10 in our DFT code (PAW, 480 eV, dipole correction) relaxed up to 6 Å on each side of the interface, and the same atoms of each slab alone, for up to three pairs of endings. The values are those of the pair with the highest work of separation less what its two cuts cost in the potential. Band edges are those of the unstrained bulk crystals in HSE06, plus any spin–orbit shift from r²SCAN in VASP, lined up by the atoms' potentials in each slab's middle, and followed to the interface along any field there.", "check_against_measurements": {"summary": "The barriers were compared with published measurements on 249 pairs, whatever face was measured and with a pair's two barriers related by its measured gap, and were 0.45 eV off for electrons and 0.53 for holes (root mean square), with the largest misses on wide gaps. Their differences between two substrates under one metal beat predicting none, though for electrons only narrowly without the gaps of over 5 eV, but those between two metals on one substrate didn't: they were 0.44 eV off against 0.38, though 70% of those measured at 0.2 eV or more had the right sign. The works were compared with those of 62 pairs, mostly from liquid drops on ceramics or glass and then raised by 28% (the median by which the solid metals' calculated surface energies exceed their liquids' measured surface tensions), and were 0.76 J/m² too high on average, most of all on nitrides, SiC and diamond, and their differences were worse than predicting none (1.04 against 0.54 J/m²). The dipole is unchecked. Where two metals' barriers were calculated to differ by 0.65 eV or more, the measured difference was typically a third of that, so a ranking of metals is the calculation's, and may not hold in real contacts. The 25 electron barriers that were calculated at 0.6 eV or less, with 1.5 eV or more for holes, were 0.5 eV too low on average. About a fifth of the library was added after this comparison: most of its magnets, ordered alloys and semimetals, every crystal of over 24 atoms, and those with Pr, Nd or a noble gas. Eleven electron barriers with those metals, seven of them Cr's, were then 0.77 eV off, or 0.43 without Cr on BN, which was 2.2 eV too low. Three more were stopped unfinished.", "properties": {"electron barrier": {"bar": "missed, with an error in a change of substrate of 0.63 eV, against a bar of 0.40 and 1.31 for predicting no change", "least_change_taken_as_resolved": "0.65 eV"}, "hole barrier": {"bar": "missed, with an error in a change of substrate of 0.80 eV, against a bar of 0.40 and 1.71 for predicting no change", "least_change_taken_as_resolved": "0.8 eV"}}, "failed": {"a barrier's change between two metals on one substrate": "an error of 0.44 eV, against a bar of 0.40 and 0.38 for predicting no change", "work of separation": "an error in a change of 1.04 J/m², against a bar of 0.45 and 0.54 for predicting no change"}}, "known_limit": "Against measurements of liquid metals on crystals with a gap, this method's works of separation did worse than predicting no change. They are those of ideal, clean faces, and can be many times the measured ones, above all on diamond, SiC and nitrides. Our DFT code often warns that a k-mesh, which is shifted off Γ, lacks the crystal's symmetry. For 107 bulk crystals with that warning, the HSE06 gaps were within 0.1 eV of VASP's. Its effect on the slabs is untested.", "warnings": ["Nothing tests whether the two crystals would react, or whether this interface could be grown. Other faces, endings or oxygen contents can give very different values."], "substrate": {"formula": "AlP", "space_group": "F-43m", "lattice_lengths_A": [5.464, 5.464, 5.464], "face": "(110)", "cells_in_the_ending": 1, "outer_planes_before_relaxing": "AlP, AlP at 1.9 Å", "hse06_gap_eV": 2.27, "spin_orbit_coupling_included": false, "bare_ionisation_energy_eV": 6.29, "bare_electron_affinity_eV": 4.02}, "film": {"formula": "TiAl", "space_group": "P4/mmm", "lattice_lengths_A": [2.806, 2.806, 4.061], "face": "(110)", "cells_in_the_ending": 1, "outer_planes_before_relaxing": "TiAl, TiAl at 2.0 Å", "bare_work_function_eV": 4.22}, "fit": "4 cells of TiAl(110) on 3 of AlP(110), with [1-10] along [1-10], in 63.3 Å² and 108 atoms; the film is strained by +0.9% and −2.6% in the plane and +1.1% along its normal", "values": {"electron_barrier_eV": 0.57, "hole_barrier_eV": 1.69, "work_of_separation_J_per_m2": 1.79, "shortest_distance_across_A": 2.42, "interface_dipole_eV": -0.37}, "standard_errors": {}, "definitions": {"electron_barrier_eV": "The substrate's conduction edge less the Fermi level.", "hole_barrier_eV": "The Fermi level less the substrate's valence edge.", "work_of_separation_J_per_m2": "The energy to part the interface into two relaxed slabs, with the film still strained.", "shortest_distance_across_A": "The shortest distance between an atom of the substrate and one of the film.", "interface_dipole_eV": "How far joining raises the film's levels against the substrate's, from where a common vacuum level puts them."}, "search": ["the learned potential PET-MAD, with D3's dispersion, relaxed 32 placings, and has a work of separation of 1.99 J/m² for this one", "AlP ends, before relaxing and in one cell of its face, in AlP, AlP at 1.9 Å", "TiAl ends, before relaxing and in one cell of its face, in TiAl, TiAl at 2.0 Å"], "other_endings": [], "bonding": "shortest distance across 2.42 Å (Ti–P, the film's atom first); contacts within 1.17 times their covalent radii and 0.7 Å of both atoms' shortest: Ti–P 7.9 per nm² at 2.42–2.97 Å, Al–Al 4.7 per nm² at 2.59–2.75 Å, Ti–Al 6.3 per nm² at 2.79–2.83 Å", "structure": {"cell_A": [[3.863, 0.0, 0.0], [0.0, 16.391, 0.0], [0.0, 0.0, 43.2]], "symbols": "Al P Al P Al P Al P Al P Al P Al P Al P Al P Al P Al P Al P Al P Al P Al P Al P Al P Al P Al P Al P Al P Al P Al P Al P Al P Al P Al P Al P Al P Al P Ti Al Ti Al Ti Al Ti Al Ti Al Ti Al Ti Al Ti Al Ti Al Ti Al Ti Al Ti Al Ti Al Ti Al Ti Al Ti Al Ti Al Ti Al Ti Al Ti Al Ti Al Ti Al Ti Al Ti Al", "substrate_atoms": 60, "positions_from_the_learned_potential_A": [[1.93, 2.33, 7.38], [3.86, 1.22, 6.77], [3.86, 0.0, 8.8], [1.93, 4.1, 8.89], [1.93, 2.72, 10.83], [0.0, 1.34, 10.79], [0.0, 0.0, 12.74], [1.93, 4.1, 12.74], [1.93, 2.73, 14.67], [0.0, 1.37, 14.67], [0.0, 0.0, 16.6], [1.93, 4.1, 16.6], [1.93, 2.73, 18.53], [0.0, 1.37, 18.53], [0.0, 0.06, 20.52], [1.93, 4.09, 20.5], [1.93, 2.89, 22.54], [0.0, 1.49, 22.51], [3.86, 16.23, 24.23], [1.93, 4.31, 24.61], [1.93, 7.79, 7.38], [3.86, 6.69, 6.77], [3.86, 5.47, 8.8], [1.93, 9.56, 8.89], [1.93, 8.18, 10.83], [0.0, 6.81, 10.79], [0.0, 5.46, 12.74], [1.93, 9.56, 12.74], [1.93, 8.2, 14.67], [0.0, 6.83, 14.67], [0.0, 5.46, 16.6], [1.93, 9.56, 16.6], [1.93, 8.2, 18.53], [0.0, 6.83, 18.53], [0.0, 5.43, 20.4], [1.93, 9.57, 20.44], [1.93, 8.23, 22.35], [3.86, 6.89, 22.22], [3.86, 5.95, 24.32], [1.93, 9.07, 24.6], [1.93, 13.25, 7.38], [3.86, 12.15, 6.77], [3.86, 10.93, 8.8], [1.93, 15.03, 8.89], [1.93, 13.64, 10.83], [0.0, 12.27, 10.79], [0.0, 10.93, 12.74], [1.93, 15.02, 12.74], [1.93, 13.66, 14.67], [0.0, 12.29, 14.67], [0.0, 10.93, 16.6], [1.93, 15.02, 16.6], [1.93, 13.66, 18.53], [0.0, 12.29, 18.53], [0.0, 10.89, 20.4], [1.93, 15.03, 20.47], [1.94, 13.48, 22.25], [0.0, 12.11, 22.39], [0.0, 10.87, 24.44], [1.93, 14.86, 24.07], [0.0, 6.64, 36.43], [1.93, 4.59, 36.42], [1.94, 6.64, 34.44], [0.0, 4.59, 34.47], [0.0, 6.64, 32.45], [1.93, 4.59, 32.45], [1.93, 6.65, 30.47], [0.0, 4.62, 30.46], [0.0, 6.65, 28.39], [1.93, 4.62, 28.47], [1.93, 6.65, 26.26], [3.86, 4.51, 26.6], [0.0, 2.54, 36.43], [1.93, 0.49, 36.42], [1.94, 2.54, 34.44], [0.0, 0.49, 34.47], [0.0, 2.54, 32.45], [1.93, 0.49, 32.45], [1.93, 2.56, 30.49], [0.0, 0.5, 30.48], [0.0, 2.6, 28.51], [1.93, 0.51, 28.53], [1.93, 2.52, 26.47], [3.86, 0.55, 26.72], [0.0, 14.84, 36.43], [1.93, 12.78, 36.42], [1.94, 14.83, 34.44], [0.0, 12.78, 34.47], [0.0, 14.84, 32.45], [1.93, 12.79, 32.45], [1.93, 14.82, 30.49], [0.0, 12.77, 30.47], [0.0, 14.81, 28.52], [1.93, 12.78, 28.45], [1.93, 14.96, 26.44], [0.0, 12.79, 26.5], [0.0, 10.74, 36.43], [1.93, 8.69, 36.42], [1.94, 10.74, 34.44], [0.0, 8.69, 34.47], [0.0, 10.74, 32.45], [1.93, 8.69, 32.45], [1.93, 10.72, 30.47], [0.0, 8.67, 30.44], [0.0, 10.71, 28.49], [1.93, 8.66, 28.45], [1.93, 10.76, 26.47], [3.86, 8.69, 26.5]], "relaxed_positions_A": [[1.93, 2.33, 7.38], [3.86, 1.22, 6.77], [3.86, 0.0, 8.8], [1.93, 4.1, 8.89], [1.93, 2.72, 10.83], [0.0, 1.34, 10.79], [0.0, 0.0, 12.74], [1.93, 4.1, 12.74], [1.93, 2.73, 14.67], [0.0, 1.37, 14.67], [0.0, 0.0, 16.6], [1.93, 4.1, 16.6], [1.93, 2.73, 18.53], [0.0, 1.37, 18.53], [0.0, 0.04, 20.53], [1.93, 4.09, 20.5], [1.93, 2.88, 22.54], [0.0, 1.5, 22.49], [3.86, 16.28, 24.22], [1.93, 4.3, 24.6], [1.93, 7.79, 7.38], [3.86, 6.69, 6.77], [3.86, 5.47, 8.8], [1.93, 9.56, 8.89], [1.93, 8.18, 10.83], [0.0, 6.81, 10.79], [0.0, 5.46, 12.74], [1.93, 9.56, 12.74], [1.93, 8.2, 14.67], [0.0, 6.83, 14.67], [0.0, 5.46, 16.6], [1.93, 9.56, 16.6], [1.93, 8.2, 18.53], [0.0, 6.83, 18.53], [-0.0, 5.44, 20.42], [1.93, 9.57, 20.44], [1.93, 8.24, 22.38], [3.86, 6.9, 22.25], [3.86, 5.93, 24.34], [1.93, 9.1, 24.61], [1.93, 13.25, 7.38], [3.86, 12.15, 6.77], [3.86, 10.93, 8.8], [1.93, 15.03, 8.89], [1.93, 13.64, 10.83], [0.0, 12.27, 10.79], [0.0, 10.93, 12.74], [1.93, 15.02, 12.74], [1.93, 13.66, 14.67], [0.0, 12.29, 14.67], [0.0, 10.93, 16.6], [1.93, 15.02, 16.6], [1.93, 13.66, 18.53], [0.0, 12.29, 18.53], [0.0, 10.89, 20.43], [1.93, 15.02, 20.48], [1.93, 13.48, 22.3], [0.0, 12.1, 22.43], [0.0, 10.9, 24.5], [1.93, 14.93, 24.07], [-0.0, 6.63, 36.48], [1.93, 4.58, 36.47], [1.93, 6.63, 34.49], [0.0, 4.58, 34.52], [0.0, 6.63, 32.5], [1.93, 4.58, 32.5], [1.93, 6.64, 30.51], [0.0, 4.61, 30.5], [0.0, 6.62, 28.42], [1.93, 4.61, 28.5], [1.93, 6.64, 26.28], [3.86, 4.5, 26.63], [-0.0, 2.53, 36.48], [1.93, 0.48, 36.47], [1.93, 2.53, 34.49], [0.0, 0.48, 34.52], [0.0, 2.53, 32.5], [1.93, 0.48, 32.5], [1.93, 2.54, 30.52], [0.0, 0.48, 30.5], [0.0, 2.59, 28.54], [1.93, 0.49, 28.54], [1.93, 2.52, 26.51], [3.86, 0.54, 26.73], [-0.0, 14.82, 36.48], [1.93, 12.77, 36.47], [1.93, 14.82, 34.49], [0.0, 12.77, 34.52], [0.0, 14.82, 32.5], [1.93, 12.77, 32.5], [1.93, 14.81, 30.51], [0.0, 12.76, 30.49], [0.0, 14.79, 28.53], [1.93, 12.77, 28.45], [1.93, 14.92, 26.48], [0.0, 12.8, 26.49], [-0.0, 10.73, 36.48], [1.93, 8.68, 36.47], [1.93, 10.73, 34.49], [0.0, 8.68, 34.52], [0.0, 10.73, 32.5], [1.93, 8.68, 32.5], [1.93, 10.72, 30.51], [0.0, 8.66, 30.47], [0.0, 10.72, 28.51], [1.93, 8.65, 28.47], [1.93, 10.78, 26.51], [3.86, 8.69, 26.53]], "largest_force_eV_per_A": 0.028}, "run_times": ["structure search with the learned potential PET-MAD and D3 (108 atoms): 223 s on 16 vCPUs (AMD EPYC).", "r²SCAN+rVV10 potentials and edges of a bulk crystal in our DFT code (2 atoms): 12 s on 16 vCPUs (AMD EPYC).", "HSE06 band edges of a bulk crystal in our DFT code (2 atoms): 4 s on 16 vCPUs (AMD EPYC).", "r²SCAN+rVV10 relaxation of a slab in our DFT code, 3 runs (48 to 108 atoms): 31 to 130 s each on 16 vCPUs (AMD EPYC, Intel Xeon).", "r²SCAN+rVV10 single point of a slab in our DFT code, 3 runs (48 to 108 atoms): 14 to 132 s each on 16 vCPUs (AMD EPYC, Intel Xeon)."]}